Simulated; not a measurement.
{"series": "Local modes of C_i(-1) across hosts", "what_changes": "the host", "about": "These values are gathered from the members' own records, and the series may have further members that aren't given here. A pair of members is compared in the methods that have both. The methods disagree on it if two put it in opposite orders, each by more than any stated margin, and it's otherwise too close to tell if one is within that margin. Signs are counted likewise. A percentage is null where the mean size is within the margin. Agreement between methods doesn't show that they're right.", "quantities": [{"quantity": "the harmonic wavenumber of the highest local vibrational mode of the defect's light atoms and their neighbours, in cm⁻¹", "methods_and_checks": ["Plane-wave PAW DFT in VASP, by finite displacements, in cells of 64 to 224 sites. Each method relaxes the defect itself, on one fixed lattice. A mode counts as local only outside the host's phonon bands, so a defect with none may still vibrate faster than one whose mode lies in a gap between them. Another method's value is for the mode that is highest in r²SCAN, though it may not be that method's own highest. It's r²SCAN's value times their ratio, which may be from a smaller cell or fewer k-points. A small v is a vacancy. For modes of heavier atoms, r²SCAN passed a check against 45 measured lines in semiconductors, with none in an oxide. It found no mode for one. Its harmonic values of the rest were 2.0% off on average and 9% at worst, and its changes between defects in one host were 8% off, with the right sign in 269 of the 270 that were over 3%. HSE06 was about 2% off, and PBEsol and RPBE 3 to 4% too low."], "members": [{"member": "4H-SiC", "note": "In r²SCAN it lies 37% above the host's phonon bands. The light atom with the largest share is C (43%), which is nearest to C at 1.43 Å and Si at 1.77 Å.", "r²SCAN": 1312.0, "HSE06": 1336.0, "RPBE": 1302.0}, {"member": "SiGe, ordered as zinc blende (the real alloy is random)", "note": "In r²SCAN it lies 147% above the host's phonon bands. The light atom with the largest share is C (83%), which is nearest to Si at 1.77 Å and Si at 1.78 Å.", "r²SCAN": 1029.0, "HSE06": 1034.0, "PBEsol": 1010.0, "RPBE": 1019.0}, {"member": "diamond", "note": "In r²SCAN it lies 43% above the host's phonon bands. The light atom with the largest share is C (52%), which is nearest to C at 1.29 Å and C at 1.39 Å. It probably has at least one mode outside the host's bands that wasn't calculated, and so isn't listed.", "r²SCAN": 1926.0, "HSE06": 1944.0, "PBEsol": 1889.0, "RPBE": 1897.0}, {"member": "silicon", "note": "In r²SCAN it lies 91% above the host's phonon bands. The light atom with the largest share is C (82%), which is nearest to Si at 1.76 Å and Si at 1.80 Å.", "r²SCAN": 994.0, "HSE06": 1001.0, "PBEsol": 978.0, "RPBE": 977.0}, {"member": "α-quartz SiO₂", "note": "In r²SCAN it lies 6% above the host's phonon bands. The light atom with the largest share is C (50%), which is nearest to O at 1.34 Å and Si at 1.81 Å.", "r²SCAN": 1300.0, "HSE06": 1362.0, "PBEsol": 1315.0, "RPBE": 1284.0}, {"member": "β-Si₃N₄", "note": "In r²SCAN no such mode was found."}], "agreement": {"margin": 10.0, "all methods": {"on_each_member's_sign": {"agree": 5, "disagree": 0}, "on_each_pair's_order": {"agree": 9, "disagree": 1}}, "HSE06 against r²SCAN": {"on_each_member's_sign": {"agree": 5, "disagree": 0}, "on_each_pair's_order": {"agree": 9, "disagree": 1}, "mean_difference": 23.2, "mean_absolute_difference_as_percent_of_the_mean_size": 1.8, "mean_absolute_difference_in_changes_between_members_as_percent_of_their_mean_size": 6.1}, "RPBE against r²SCAN": {"on_each_member's_sign": {"agree": 5, "disagree": 0}, "on_each_pair's_order": {"agree": 10, "disagree": 0}, "mean_difference": -16.4, "mean_absolute_difference_as_percent_of_the_mean_size": 1.2, "mean_absolute_difference_in_changes_between_members_as_percent_of_their_mean_size": 2.1}, "PBEsol against r²SCAN": {"on_each_member's_sign": {"agree": 4, "disagree": 0}, "on_each_pair's_order": {"agree": 6, "disagree": 0}, "mean_difference": -14.2, "mean_absolute_difference_as_percent_of_the_mean_size": 1.7, "mean_absolute_difference_in_changes_between_members_as_percent_of_their_mean_size": 5.2}}}]}